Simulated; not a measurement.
{"series": "N replaced by 3 X (1.3 per nm², or 1/8 for each (1×1) cell of the unreconstructed face), on bare cubic TaN(100)", "what_changes": "the halogen X", "about": "These values are gathered from the members' own records, and the series may have further members that aren't given here. A pair of members is compared in the methods that have both. The methods disagree on it if two put it in opposite orders, each by more than any stated margin, and it's otherwise too close to tell if one is within that margin. Signs are counted likewise. A percentage is null where the mean size is within the margin. Agreement between methods doesn't show that they're right.", "quantities": [{"quantity": "the mean energy of N(surface) + 3 HX(g) → 3 X(surface) + NH₃(g), in eV", "methods_and_checks": ["r²SCAN+rVV10, on the lowest structures that a search on learned potentials and DFT's relaxations found. A mean or a change counts from the starting surface. RPBE and rev-vdW-DF2 are single points on the r²SCAN+rVV10 structures and lattice, and of those only rev-vdW-DF2 has dispersion. The cell keeps the untreated lattice, so a modified layer can be strained. Energies have no zero-point, thermal or spin–orbit terms, and none is a barrier. These values haven't been checked against measurements. "], "members": [{"member": "F", "note": "The added atoms lie on the surface, and break none of its back bonds. Its own record lists a doubt.", "r²SCAN+rVV10": -4.57, "RPBE": -3.57, "rev-vdW-DF2": -3.84}, {"member": "Cl", "note": "The added atoms lie on the surface, and break none of its back bonds. Its own record lists a doubt.", "r²SCAN+rVV10": -4.92, "RPBE": -3.57, "rev-vdW-DF2": -4.22}], "agreement": {"margin": 0.03, "all methods": {"on_each_member's_sign": {"agree": 2, "disagree": 0}, "on_each_pair's_order": {"agree": 0, "disagree": 0, "too_close_to_tell": 1}}, "RPBE against r²SCAN+rVV10": {"on_each_member's_sign": {"agree": 2, "disagree": 0}, "on_each_pair's_order": {"agree": 0, "disagree": 0, "too_close_to_tell": 1}, "mean_difference": 1.18, "mean_absolute_difference_as_percent_of_the_mean_size": 24.8, "mean_absolute_difference_in_changes_between_members_as_percent_of_their_mean_size": 100.0}, "rev-vdW-DF2 against r²SCAN+rVV10": {"on_each_member's_sign": {"agree": 2, "disagree": 0}, "on_each_pair's_order": {"agree": 1, "disagree": 0}, "mean_difference": 0.715, "mean_absolute_difference_as_percent_of_the_mean_size": 15.1, "mean_absolute_difference_in_changes_between_members_as_percent_of_their_mean_size": 8.6}}}, {"quantity": "the change of the work function, in eV", "methods_and_checks": ["r²SCAN+rVV10, on the lowest structures that a search on learned potentials and DFT's relaxations found. A mean or a change counts from the starting surface. RPBE and rev-vdW-DF2 are single points on the r²SCAN+rVV10 structures and lattice, and of those only rev-vdW-DF2 has dispersion. The cell keeps the untreated lattice, so a modified layer can be strained. Energies have no zero-point, thermal or spin–orbit terms, and none is a barrier. These values haven't been checked against measurements. "], "members": [{"member": "F", "note": "Its own record lists a doubt.", "r²SCAN+rVV10": 1.35, "RPBE": 1.32, "rev-vdW-DF2": 1.23}, {"member": "Cl", "note": "Its own record lists a doubt.", "r²SCAN+rVV10": 1.87, "RPBE": 1.85, "rev-vdW-DF2": 1.66}], "agreement": {"margin": 0.03, "all methods": {"on_each_member's_sign": {"agree": 2, "disagree": 0}, "on_each_pair's_order": {"agree": 1, "disagree": 0}}, "RPBE against r²SCAN+rVV10": {"on_each_member's_sign": {"agree": 2, "disagree": 0}, "on_each_pair's_order": {"agree": 1, "disagree": 0}, "mean_difference": -0.025, "mean_absolute_difference_as_percent_of_the_mean_size": 1.6, "mean_absolute_difference_in_changes_between_members_as_percent_of_their_mean_size": 1.9}, "rev-vdW-DF2 against r²SCAN+rVV10": {"on_each_member's_sign": {"agree": 2, "disagree": 0}, "on_each_pair's_order": {"agree": 1, "disagree": 0}, "mean_difference": -0.165, "mean_absolute_difference_as_percent_of_the_mean_size": 10.2, "mean_absolute_difference_in_changes_between_members_as_percent_of_their_mean_size": 17.3}}}, {"quantity": "the energy to take off TaX(g), in eV", "methods_and_checks": ["r²SCAN+rVV10. Each value is one local removal from the lowest structure that a search found, with ligands from within 5 Å. What stays behind was only relaxed, so a value is an upper bound, and can jump by several eV between members with the atom that was within reach and how well its hole heals. All the methods share those structures, so their agreement doesn't make such a jump a trend in etching. None has been checked against a measurement. RPBE and rev-vdW-DF2 are single points on the r²SCAN+rVV10 structures and lattice, and of those only rev-vdW-DF2 has dispersion. The cell keeps the untreated lattice, so a modified layer can be strained. Energies have no zero-point, thermal or spin–orbit terms, and none is a barrier."], "members": [{"member": "F", "note": "Bonds cut: 5 Ta–N and 2 Ta–F. It had none of its 1 ligand, and took 1 from other atoms. Its own record lists a doubt.", "r²SCAN+rVV10": 8.36, "RPBE": 6.34, "rev-vdW-DF2": 7.93}, {"member": "Cl", "note": "Bonds cut: 5 Ta–N. It had 1 of its 1 ligand already. Its own record lists a doubt.", "r²SCAN+rVV10": 8.63, "RPBE": 7.08, "rev-vdW-DF2": 8.73}], "agreement": {"margin": 0.03, "all methods": {"on_each_member's_sign": {"agree": 2, "disagree": 0}, "on_each_pair's_order": {"agree": 1, "disagree": 0}}, "RPBE against r²SCAN+rVV10": {"on_each_member's_sign": {"agree": 2, "disagree": 0}, "on_each_pair's_order": {"agree": 1, "disagree": 0}, "mean_difference": -1.79, "mean_absolute_difference_as_percent_of_the_mean_size": 21.0, "mean_absolute_difference_in_changes_between_members_as_percent_of_their_mean_size": 174.1}, "rev-vdW-DF2 against r²SCAN+rVV10": {"on_each_member's_sign": {"agree": 2, "disagree": 0}, "on_each_pair's_order": {"agree": 1, "disagree": 0}, "mean_difference": -0.165, "mean_absolute_difference_as_percent_of_the_mean_size": 3.1, "mean_absolute_difference_in_changes_between_members_as_percent_of_their_mean_size": 196.3}}}]}